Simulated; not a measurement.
{"title": "Electromigration barriers: the Al interstitial in Al3Ti", "crystal": {"formula": "Al3Ti", "structure": "D022", "space group": "I4/mmm (139)", "r²SCAN conventional cell's edges in Å, and its angles": [3.825, 3.825, 8.561, 90.0, 90.0, 90.0]}, "method": "Plane-wave PAW DFT in our DFT code, in a periodic cell of 108 sites, at the perfect crystal's lattice at 0 K, with no spin–orbit coupling or zero-point energy. The learned potential PET-MAD proposed the starting structures, and gives none of the values. Structures and vibrations are r²SCAN's, without spin, with 0.25 eV of Gaussian smearing and k-points about 0.24 Å⁻¹ apart. Energies are single points on an interpolated mesh that is three times as fine, extrapolated from 0.15 eV of smearing to none, each with a search for lower electronic and magnetic states at 0.39 Å⁻¹. PBEsol and RPBE take those structures, scaled to their own volumes of the crystal. The smooth cutoff's middle is 360 eV in r²SCAN and 360 eV in the others. Each energy is corrected to zero pressure, by r²SCAN's stress and bulk modulus.", "lab_check": "This method missed its lab check. The main method differed from the measured values of 12 energies of vacancies' formation and migration by 12% on average; 5 elements' activation energies of self-diffusion by 3% on average; 5 elements' diffusion coefficients at high temperatures by a factor of 6.9 on average (all too low); 7 tracers' activation energies in compounds by 27% on average (5 too high); and 4 tracers' diffusion coefficients in compounds by a factor of 110 on average (all too low). Those are in Al, Co, Cu, Mo, MoSi2, Ni2Si, Ni3Al, NiAl, TiAl and W, and we found no firm value for Ru, Rh or Ir. Only the compounds' tracers were outside our limits. Compounds were taken as exactly stoichiometric, though a slight excess of one element can move their energies by more than these misses.", "our_tests": "In r²SCAN, in five or six crystals of high symmetry, cells of over twice the size moved 24 single defects' formation energies by 2% on average (0.13 eV at most), and 10 vacancies' barriers by 2% (0.08 eV). One of those cells' 9 searches for an interstitial missed its lowest form, by 0.2 eV. Denser k-points moved such energies by under 1% on average, and prefactors by up to threefold. A second search, on another potential, repeated 20 of 20 defects' barriers, and VASP's single points differed on 13 by under 1% on average (0.04 eV at most). A search can still miss a lower form or route. ", "about": "As this defect travels it carries 1 Al atom with it. A migration barrier is the highest saddle of the lowest route found on which the defect advances without end, over the lowest form that has the same atoms, which needn't lie on that route. How much it carries depends on its number too, so the activation energy adds its formation energy, with atoms taken from or given to the bulk. That is an effective energy at 300 °C, with the chemical potentials that the bulk's single defects set at the exact composition. Rates are from classical harmonic transition-state theory, with the forms in equilibrium with each other, and are poor for barriers under about 0.15 eV. All methods use r²SCAN's vibrations of all the free atoms, in which any mode under 1.0 THz counts as that, but for a saddle's unstable one. Diffusion is that of a walk on the listed hops. A hop with no prefactor of its own takes that of r²SCAN's limiting one, and a form with no vibrations of its own takes the entropy of r²SCAN's lowest. The walk's count of parallel paths can be threefold off. The temperatures stand for a working chip, an accelerated test and the hottest step in making its wiring, at zero pressure. The current's force isn't calculated here. Lengths are in Å, volumes in Å³, charges in e and moments in μB. Bader charges are rough, and are left out where the program found their basins unstable.", "search": {"about": "The potential tried the extra atom's hops, alone and in exchange with a neighbour. The defect could have at most two further misplaced atoms or empty sites, within about 5 Å. It sought no saddle over 7 eV. r²SCAN screened the likely hops by single points, and refined the lowest routes by climbing-image elastic bands.", "on the potential": {"forms": 5, "elastic bands": 10}, "in r²SCAN": {"single points": 4, "relaxations": 1, "elastic bands": 2}}, "effective formation energy of its lowest form, eV": {"r²SCAN": 2.26, "PBEsol": 2.33, "RPBE": 2.13, "spread": "0.20 eV, or 9% of their mean size"}, "supercell": [[-11.474, 0.0, 0.0], [0.0, 11.474, 0.0], [5.737, -5.737, -12.8422]], "perfect crystal, in r²SCAN": {"Al": {"mean Bader charge": -0.3, "mean Bader volume": 16.83}, "Ti": {"mean Bader charge": 0.89, "mean Bader volume": 12.22}}, "forms, with energies over each method's lowest": [{"form": 1, "energy, eV": {"r²SCAN": 0.0, "PBEsol": 0.0, "RPBE": 0.0}, "in r²SCAN": {"parts": [{"part": "Al interstitial", "neighbours": {"Al": "1 at 2.31, 4 at 2.42", "Ti": "4 at 2.84"}}], "dumbbell": "Al and Al share Al's site, 2.31 Å apart along about ⟨001⟩.", "other atoms far off any site, with that distance": [["Al", 1.16]], "structure": {"elements, in order": "Al82Ti27", "positions": [[-3.8457, 7.6283, -4.2367], [-1.9123, 7.4197, -6.281], [0.021, 7.6283, -4.2367], [0.2297, -1.9123, -6.281], [1.9461, 7.6065, -6.4137], [-7.6493, 7.6365, -4.268], [-7.6494, -1.9123, -6.4178], [-5.7707, 7.6066, -6.4137], [-5.7242, 9.5616, -0.0128], [-5.7374, -0.0004, -2.1403], [-3.8225, 9.5617, -2.1466], [-3.8458, 0.0212, -4.2367], [-3.8675, 1.9461, -6.4137], [-1.9123, 0.2297, -6.281], [-1.9123, 9.5617, -0.0158], [-1.9123, -0.0021, -2.1465], [-0.0022, 9.5617, -2.1465], [0.0211, 0.0212, -4.2367], [0.0428, 1.9461, -6.4137], [1.9462, 0.0428, -6.4136], [-9.5745, 9.5616, -0.0128], [-9.5613, -0.0004, -2.1404], [-7.6494, 9.5616, -2.1404], [-7.6494, 0.0129, -4.2679], [-7.6493, 1.9291, -6.4256], [-5.7708, 0.0428, -6.4136], [-1.9124, 5.7236, -8.5614], [-1.9124, -4.0545, -10.842], [0.0427, 5.7032, -10.7093], [-5.716, 1.8913, -0.0439], [-5.7392, 3.8247, -2.1342], [-3.8243, 1.9127, -2.1404], [-3.8375, 3.8247, -4.2679], [-3.8674, 5.7032, -6.4137], [-1.9124, 3.8246, -6.4178], [1.8974, 5.7519, -8.5615], [1.9461, -3.8675, -10.7092], [3.8247, 5.7203, -10.6973], [-1.9123, 1.8995, -0.0127], [-1.9123, 3.8246, -2.1404], [-0.0004, 1.9127, -2.1404], [0.0128, 3.8247, -4.268], [0.0427, 5.7032, -6.4137], [1.929, 3.8247, -6.4257], [-5.722, 5.7518, -8.5615], [-5.7707, -3.8675, -10.7092], [-3.8674, 5.7031, -10.7093], [-9.5827, 1.8913, -0.044], [-9.5595, 3.8247, -2.1342], [-7.6494, 1.9145, -2.1342], [-7.6494, 3.8248, -4.265], [-7.6493, 5.7203, -6.4256], [-5.7537, 3.8247, -6.4256], [-1.9124, -1.9124, -9.7177], [-1.9123, 0.2297, -10.8419], [0.2298, -1.9124, -10.8419], [-5.7159, 5.758, -0.044], [-5.7374, 7.6497, -2.1404], [-3.8243, 5.7366, -2.1404], [1.9257, -1.9124, -8.5614], [1.9462, 0.0427, -10.7092], [3.8247, -1.9124, -10.7051], [-1.9124, 5.7498, -0.0128], [-1.9124, 7.6515, -2.1465], [-0.0005, 5.7366, -2.1404], [-5.7504, -1.9123, -8.5614], [-5.7709, 0.0428, -10.7092], [-4.0545, -1.9122, -10.8419], [-9.5828, 5.7581, -0.0441], [-9.5613, 7.6497, -2.1404], [-7.6493, 5.7348, -2.1342], [-1.9123, 1.9256, -8.5615], [-1.9123, 3.8246, -10.7052], [0.0429, 1.9461, -10.7092], [1.8975, 1.8974, -8.5614], [1.929, 3.8247, -10.6973], [3.8246, 1.9291, -10.6973], [-5.7221, 1.8974, -8.5614], [-5.7537, 3.8246, -10.6973], [-3.8675, 1.946, -10.7092], [-1.9123, -1.9123, -7.4053], [-4.0543, -1.9123, -6.2809], [-3.7498, -3.7497, -8.5615], [-0.0749, -3.7498, -8.5615], [3.8247, -3.83, -8.5615], [-5.7611, -1.9123, -4.2584], [-3.7498, -0.0749, -8.5614], [-1.9124, -1.9122, -4.331], [-0.0748, -0.075, -8.5615], [1.9363, -1.9123, -4.2583], [3.8246, 0.0052, -8.5615], [-7.6493, -0.0241, -0.0224], [-5.7514, 1.9267, -4.2729], [-3.8298, 3.8245, -8.5615], [-3.8104, -0.0143, -0.0079], [-1.9123, 1.9364, -4.2584], [0.0052, 3.8246, -8.5615], [-0.0143, -0.0143, -0.0079], [1.9266, 1.9267, -4.2729], [3.8247, 3.8247, -8.5615], [-7.6494, 3.8247, 0.0503], [-5.7513, 5.7227, -4.2729], [-3.8007, 3.8246, -0.0224], [-1.9124, 5.713, -4.2584], [-0.024, 3.8246, -0.0224], [1.9266, 5.7228, -4.2729], [-7.6493, 7.6732, -0.0224], [-3.8103, 7.6636, -0.0079], [-0.0144, 7.6636, -0.0079]]}}}], "hops, with energies likewise": [{"hop": 1, "from form": 1, "to form": 1, "moves": ["Al goes 2.02 Å, from off the sites to Al's site", "Al goes 2.02 Å, from Al's site to off the sites", "Al goes 1.16 Å along about ⟨001⟩, from Al's site to off the sites", "Al goes 1.16 Å along about ⟨001⟩, from off the sites to Al's site"], "saddle, eV": {"r²SCAN": 1.15, "PBEsol": 1.04, "RPBE": 0.99}, "r²SCAN Vineyard prefactor from form 1, THz": 3.9}, {"hop": 2, "from form": 1, "to form": 1, "moves": ["Al goes 2.1 Å, from off the sites to Al's site", "Al goes 2.1 Å, from Al's site to off the sites", "Al goes 1.11 Å along about ⟨001⟩, from off the sites to Al's site", "Al goes 1.11 Å along about ⟨001⟩, from Al's site to off the sites"], "saddle, eV": {"r²SCAN": 1.63, "PBEsol": 1.53, "RPBE": 1.45}, "r²SCAN Vineyard prefactor from form 1, THz": 5.2}], "directions": {"in the basal plane": {"the hops in one period of r²SCAN's route, each in some orientation and sense": [1], "limiting hop": {"r²SCAN": 1, "PBEsol": 1, "RPBE": 1}, "migration barrier, eV": {"r²SCAN": 1.15, "PBEsol": 1.04, "RPBE": 0.99, "spread": "0.15 eV, or 14% of their mean size"}, "activation energy, with its formation, eV": {"r²SCAN": 3.4, "PBEsol": 3.37, "RPBE": 3.12, "spread": "0.28 eV, or 9% of their mean size"}, "r²SCAN migration volume": 3.2, "rates": {"r²SCAN unstable mode, i THz": 3.8, "r²SCAN Vineyard prefactor from form 1, in the fixed cell, THz": 3.9, "prefactor with thermal expansion, as used, THz": 9.8, "log10 of the passages over one such saddle each way, per second, over the number of defects in the lowest form": {"100 °C": {"r²SCAN": -2.5, "PBEsol": -1.1, "RPBE": -0.4, "spread": 2.1}, "300 °C": {"r²SCAN": 2.9, "PBEsol": 3.8, "RPBE": 4.3, "spread": 1.4}, "400 °C": {"r²SCAN": 4.4, "PBEsol": 5.2, "RPBE": 5.6, "spread": 1.2}}}, "log10 of the defect's own diffusion coefficient at 300 °C, in cm²/s": {"r²SCAN": -11.9, "PBEsol": -11.0, "RPBE": -10.6}, "limiting saddle, in r²SCAN": {"moving atoms": [{"element": "Al", "off the straight line": 0.14, "neighbours": {"Al": "1 at 2.38, 2 at 2.40, 1 at 2.49, 1 at 2.68", "Ti": "1 at 2.62, 2 at 2.82"}}, {"element": "Al", "off the straight line": 0.14, "neighbours": {"Al": "1 at 2.38, 2 at 2.40, 1 at 2.49, 1 at 2.68", "Ti": "1 at 2.62, 2 at 2.82"}}, {"element": "Al", "off the straight line": 0.06, "neighbours": {"Al": "1 at 2.49, 1 at 2.56, 2 at 2.59, 1 at 2.62", "Ti": "2 at 2.71, 2 at 2.77"}}, {"element": "Al", "off the straight line": 0.06, "neighbours": {"Al": "1 at 2.49, 1 at 2.56, 2 at 2.59, 1 at 2.62", "Ti": "2 at 2.71, 2 at 2.77"}}], "structure": {"elements, in order": "Al82Ti27", "positions": [[-3.8503, 7.6236, -4.2371], [-2.0346, 7.357, -6.3497], [0.0, 7.6899, -4.3874], [1.1897, -1.9123, -6.759], [2.0345, 7.3569, -6.3497], [-7.6236, 7.6236, -4.2371], [-7.6267, -1.9123, -6.4007], [-5.737, 7.6443, -6.4064], [-5.737, 9.5616, -0.0046], [-5.737, 0.0005, -2.1276], [-3.8313, 9.5617, -2.1306], [-3.8503, 0.0258, -4.2371], [-3.909, 1.9769, -6.4159], [-2.0346, 0.2924, -6.3497], [-1.9097, 9.5616, -0.0179], [-1.9068, -0.0017, -2.1486], [0.0, 9.5616, -2.1705], [0.0, -0.0406, -4.3875], [0.0, 1.9693, -6.4122], [2.0346, 0.2924, -6.3497], [-9.5643, 9.5617, -0.0179], [-9.5672, -0.0017, -2.1486], [-7.6427, 9.5616, -2.1306], [-7.6236, 0.0257, -4.2371], [-7.5649, 1.9769, -6.4159], [-5.737, 0.005, -6.4064], [-1.9097, 5.7268, -8.5951], [-1.9213, -3.8985, -10.7746], [0.0, 5.7208, -10.7046], [-5.737, 1.8978, -0.0405], [-5.737, 3.8246, -2.1249], [-3.824, 1.9142, -2.128], [-3.8331, 3.8247, -4.2426], [-3.909, 5.6724, -6.4159], [-1.9339, 3.8246, -6.4195], [1.9097, 5.7268, -8.5951], [1.9213, -3.8985, -10.7745], [3.8372, 5.7206, -10.708], [-1.8989, 1.8971, -0.0345], [-1.9046, 3.8247, -2.1322], [0.0, 1.8968, -2.1529], [0.0, 3.8247, -4.2612], [0.0, 5.68, -6.4122], [1.9339, 3.8247, -6.4195], [-5.737, 5.7416, -8.5849], [-5.737, -3.8591, -10.7074], [-3.8372, 5.7206, -10.708], [-9.5751, 1.8971, -0.0346], [-9.5694, 3.8247, -2.1322], [-7.65, 1.9142, -2.128], [-7.6409, 3.8247, -4.2427], [-7.5649, 5.6724, -6.4159], [-5.737, 3.8247, -6.4203], [-1.9776, -1.9124, -9.1182], [-1.9213, 0.0738, -10.7745], [0.0, -1.9123, -10.8301], [-5.737, 5.7515, -0.0405], [-5.737, 7.6488, -2.1276], [-3.824, 5.7351, -2.128], [1.9776, -1.9123, -9.1182], [1.9213, 0.0738, -10.7745], [3.919, -1.9123, -10.7857], [-1.8989, 5.7523, -0.0345], [-1.9068, 7.6511, -2.1486], [0.0, 5.7525, -2.1529], [-5.737, -1.9123, -8.5487], [-5.737, 0.0344, -10.7074], [-3.919, -1.9123, -10.7857], [-9.575, 5.7523, -0.0345], [-9.5672, 7.651, -2.1486], [-7.65, 5.7351, -2.128], [-1.9096, 1.9225, -8.5951], [-1.9175, 3.8247, -10.7068], [0.0, 1.9285, -10.7046], [1.9096, 1.9225, -8.5951], [1.9175, 3.8247, -10.7068], [3.8372, 1.9287, -10.708], [-5.737, 1.9077, -8.5849], [-5.737, 3.8247, -10.7083], [-3.8372, 1.9287, -10.708], [-1.1898, -1.9123, -6.759], [-3.8473, -1.9123, -6.4007], [-3.8127, -3.821, -8.5608], [0.0, -3.7594, -8.525], [3.8127, -3.821, -8.5608], [-5.737, -1.9123, -4.2741], [-3.8127, -0.0037, -8.5608], [-1.9818, -1.9123, -4.2589], [0.0, -0.0653, -8.525], [1.9819, -1.9123, -4.2589], [3.8127, -0.0037, -8.5608], [-7.6522, -0.0069, 0.0002], [-5.737, 1.9324, -4.2621], [-3.8341, 3.8247, -8.5683], [-3.8217, -0.0069, 0.0002], [-1.9194, 1.9364, -4.2542], [0.0, 3.8247, -8.5627], [0.0, -0.0137, -0.009], [1.9194, 1.9364, -4.2543], [3.8342, 3.8247, -8.5683], [-7.6576, 3.8247, 0.0014], [-5.737, 5.7169, -4.2621], [-3.8164, 3.8247, 0.0014], [-1.9194, 5.713, -4.2542], [0.0, 3.8247, -0.0112], [1.9194, 5.7129, -4.2542], [-7.6522, 7.6562, 0.0002], [-3.8217, 7.6562, 0.0002], [0.0, 7.663, -0.009]]}}}, "along c": {"the hops in one period of r²SCAN's route, each in some orientation and sense": [2], "limiting hop": {"r²SCAN": 2, "PBEsol": 2, "RPBE": 2}, "migration barrier, eV": {"r²SCAN": 1.63, "PBEsol": 1.53, "RPBE": 1.45, "spread": "0.18 eV, or 11% of their mean size"}, "activation energy, with its formation, eV": {"r²SCAN": 3.89, "PBEsol": 3.86, "RPBE": 3.58, "spread": "0.31 eV, or 8% of their mean size"}, "r²SCAN migration volume": 4.8, "rates": {"r²SCAN unstable mode, i THz": 4.3, "r²SCAN Vineyard prefactor from form 1, in the fixed cell, THz": 5.2, "prefactor with thermal expansion, as used, THz": 21.0, "log10 of the passages over one such saddle each way, per second, over the number of defects in the lowest form": {"100 °C": {"r²SCAN": -8.7, "PBEsol": -7.4, "RPBE": -6.3, "spread": 2.4}, "300 °C": {"r²SCAN": -1.0, "PBEsol": -0.1, "RPBE": 0.6, "spread": 1.6}, "400 °C": {"r²SCAN": 1.1, "PBEsol": 1.9, "RPBE": 2.5, "spread": 1.4}}}, "log10 of the defect's own diffusion coefficient at 300 °C, in cm²/s": {"r²SCAN": -15.1, "PBEsol": -14.3, "RPBE": -13.6}, "limiting saddle, in r²SCAN": {"moving atoms": [{"element": "Al", "off the straight line": 0.13, "neighbours": {"Al": "1 at 2.34, 1 at 2.35, 1 at 2.40, 1 at 2.56, 1 at 2.72", "Ti": "1 at 2.62, 2 at 2.82"}}, {"element": "Al", "off the straight line": 0.13, "neighbours": {"Al": "1 at 2.34, 1 at 2.35, 1 at 2.40, 1 at 2.56, 1 at 2.72", "Ti": "1 at 2.62, 2 at 2.82"}}, {"element": "Al", "off the straight line": 0.06, "neighbours": {"Al": "1 at 2.40, 1 at 2.49, 1 at 2.51, 1 at 2.53, 1 at 2.55", "Ti": "1 at 2.72, 1 at 2.74, 1 at 2.79, 1 at 2.83"}}, {"element": "Al", "off the straight line": 0.06, "neighbours": {"Al": "1 at 2.40, 1 at 2.49, 1 at 2.51, 1 at 2.53, 1 at 2.55", "Ti": "1 at 2.72, 1 at 2.74, 1 at 2.79, 1 at 2.83"}}], "structure": {"elements, in order": "Al82Ti27", "positions": [[-3.8181, 7.6777, -4.3301], [-1.7974, 7.2752, -6.3198], [-0.0024, 7.6279, -4.2405], [0.0111, -1.9439, -6.4099], [1.8918, 7.626, -6.4142], [-7.645, 7.6533, -4.286], [-7.6861, -1.9667, -6.4159], [-5.6361, 7.7502, -6.4211], [-5.7435, 9.5479, 0.0254], [-5.8498, -0.0059, -2.043], [-3.8245, 9.462, -2.0543], [-3.8113, 0.0593, -3.5402], [-3.8562, 1.9234, -6.4323], [-1.7176, 0.1947, -6.4211], [-1.9014, 9.5489, 0.023], [-1.7997, 0.004, -2.0363], [0.0096, 9.5367, -2.1372], [0.0136, 0.0109, -4.2506], [0.0871, 1.9994, -6.4211], [1.8991, -0.0072, -6.4202], [-9.5706, 9.5527, 0.0], [-9.5754, -0.0028, -2.1299], [-7.6775, 9.5393, -2.1294], [-7.7032, 0.0088, -4.2363], [-7.748, 1.9953, -6.4296], [-6.1111, 0.115, -6.5224], [-1.9035, 5.6831, -8.6059], [-1.9182, -3.9376, -10.7992], [0.0219, 5.7178, -10.7071], [-5.7393, 1.91, 0.0], [-5.7604, 3.8387, -2.1403], [-3.8232, 2.0367, -2.0271], [-3.8473, 3.8044, -4.2846], [-3.879, 5.7002, -6.4263], [-1.9195, 3.8114, -6.4221], [1.9162, 5.7523, -8.5709], [1.9264, -3.848, -10.7019], [3.8291, 5.7327, -10.6974], [-1.8963, 1.9224, 0.0417], [-1.8939, 3.8378, -2.1295], [0.014, 1.9358, -2.1311], [0.0051, 3.8162, -4.2534], [0.0829, 5.6383, -6.4126], [1.9595, 3.8719, -6.4211], [-5.733, 5.7413, -8.5561], [-5.741, -3.8423, -10.6987], [-3.8471, 5.7087, -10.7128], [-9.5754, 1.9058, -0.0254], [-9.5573, 3.8354, -2.1369], [-7.6685, 1.9342, -2.1351], [-7.634, 3.8285, -4.2713], [-7.5965, 5.7898, -6.4211], [-5.7603, 3.8041, -6.428], [-1.853, -1.899, -9.302], [-1.9083, 0.1126, -10.8059], [0.1244, -1.9108, -10.8151], [-5.7269, 5.7529, -0.0418], [-5.7546, 7.6453, -2.1435], [-3.8279, 5.7434, -2.1529], [1.8921, -1.935, -8.5576], [1.9255, 0.0184, -10.7127], [3.831, -1.9156, -10.6893], [-1.9087, 5.7406, 0.0], [-1.9022, 7.6331, -2.139], [0.0064, 5.7351, -2.1341], [-5.7086, -1.9058, -8.512], [-5.7532, 0.0101, -10.7032], [-3.9243, -1.9122, -10.7878], [-9.5744, 5.7479, -0.023], [-9.5649, 7.6387, -2.1446], [-7.6536, 5.7414, -2.1447], [-1.9014, 1.9259, -8.5917], [-1.9151, 3.8109, -10.7124], [0.0235, 1.9263, -10.7112], [1.9039, 1.9175, -8.5888], [1.9231, 3.829, -10.7054], [3.8228, 1.9187, -10.7081], [-5.7584, 1.9099, -8.6017], [-5.7476, 3.8214, -10.6976], [-3.8495, 1.9219, -10.705], [-2.6267, -2.1175, -7.0383], [-4.0297, -0.7143, -5.8038], [-3.7715, -3.8599, -8.622], [-0.0496, -3.8245, -8.5648], [3.8351, -3.8188, -8.5594], [-5.7722, -1.8592, -4.2202], [-3.7772, -0.0259, -8.5325], [-1.9382, -1.8649, -4.3097], [-0.0176, -0.0206, -8.5823], [1.8943, -1.9252, -4.2795], [3.7757, -0.0063, -8.5956], [-7.6615, -0.0122, 0.0], [-5.7368, 1.8627, -4.2774], [-3.8375, 3.8065, -8.5627], [-3.8168, -0.0047, -0.0085], [-1.9329, 1.8946, -4.2599], [0.0192, 3.8215, -8.5701], [0.001, -0.0093, 0.0075], [1.9092, 1.9315, -4.2721], [3.8169, 3.8391, -8.5691], [-7.654, 3.8325, 0.0084], [-5.7311, 5.7474, -4.2828], [-3.8154, 3.8339, 0.0], [-1.9186, 5.688, -4.2466], [0.001, 3.8331, -0.0003], [1.9268, 5.7292, -4.2731], [-7.6586, 7.6503, -0.0075], [-3.8162, 7.6503, 0.0003], [-0.0021, 7.6472, 0.0]]}}}}, "for reference, copper's vacancy, calculated alike": {"migration barrier, eV": {"r²SCAN": 0.81, "PBEsol": 0.82, "RPBE": 0.69}, "activation energy, with its formation, eV": {"r²SCAN": 1.96, "PBEsol": 2.07, "RPBE": 1.68}}, "run_times": ["r²SCAN relaxation of the crystal, and its stresses in each functional, in our DFT code (4 atoms): 47 s on 16 vCPUs (AMD EPYC).", "r²SCAN relaxation in our DFT code (108 atoms): 7 s on 16 vCPUs (AMD EPYC).", "r²SCAN single point, with a search for lower electronic states, in our DFT code, 3 runs (108 to 109 atoms): 166 to 260 s each on 16 vCPUs (AMD EPYC).", "PBEsol single point, with a search for lower electronic states, in our DFT code, 2 runs (108 to 109 atoms): 13 to 16 s each on one H200.", "RPBE single point, with a search for lower electronic states, in our DFT code, 2 runs (108 to 109 atoms): 12 s each on one H200.", "r²SCAN vibrations in our DFT code, 5 runs (108 to 109 atoms): 11 to 212 s each on one H200.", "search for forms and paths on a learned potential (109 atoms): 787 s on 16 vCPUs (AMD EPYC).", "r²SCAN single points on proposed structures in our DFT code (109 atoms): 100 s on 16 vCPUs (AMD EPYC).", "r²SCAN relaxation in our DFT code (109 atoms): 10 s on one H200.", "r²SCAN climbing-image elastic band in our DFT code, 2 runs (109 atoms): 215 to 262 s each on 16 vCPUs (AMD EPYC).", "r²SCAN single point, with a search for lower electronic states, in our DFT code (109 atoms): 21 s on one H200.", "PBEsol single point, with a search for lower electronic states, in our DFT code, 2 runs (109 atoms): 139 to 174 s each on 16 vCPUs (AMD EPYC, Intel Xeon).", "RPBE single point, with a search for lower electronic states, in our DFT code, 2 runs (109 atoms): 116 to 166 s each on 16 vCPUs (AMD EPYC)."]}